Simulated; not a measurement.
{"formula": "CaNiAg", "space_group": "Imma", "property": "orbital make-up of the electronic states", "method": {"name": "r²SCAN, with Löwdin's projections of the states", "program": "our DFT code", "known_error": "In our tests on 61 crystals, our DFT code and VASP agreed within 0.05 eV on a centre and 1 point on a share nine times in ten, but another choice of orbitals often changes a share by 10 to 60% of itself, and typically moves a centre by 0.1 eV, or by 0.3 for an early metal's d and 0.7 for a metal's p."}, "notes": ["Our DFT code projects the states on free atoms' orbitals, made orthogonal by Löwdin's method, and our own script averages over energy, so counts and shares are approximate.", "A shell's centre is the mean energy of the middle 80% of its filled states, over all its element's atoms, and its marks are the means around their 10% and 90% points. Its count includes its share of the bonds, so a formally empty shell has one too.", "Energies are from the Fermi level, and states are counted down to −12 eV. A shell may have gaps between its marks, so its centre is a mean and needn't be a level. Weight in a distant band can pull a mark far out, and the centre too.", "Densities of states are of both spins, and are converged to about 5%, except beside narrow peaks and in dips. Those at the Fermi level are averaged over about 0.1 eV, so beside a steep edge they take in its tail.", "The empty d shell of Ca is projected on for the shares, and not for the counts.", "The d shell of Ca is wide enough to take in part of the neighbours' states, so its weight at the Fermi level can be too high."], "caution": "Some of these results are doubtful; see the notes after them.", "values": {"filled_shells": {"Ni 3d": {"electrons_per_atom": 9.1, "centre_eV": -1.29, "lower_mark_eV": -2.1, "upper_mark_eV": -0.6}, "Ag 4d": {"electrons_per_atom": 9.8, "centre_eV": -5.33, "lower_mark_eV": -6.1, "upper_mark_eV": -4.4}}, "states_at_the_fermi_level_per_eV_per_atom": 0.43, "mean_states_per_eV_per_atom_in_ranges_from_the_fermi_level": {"−1.5 to 0 eV": 1.57, "−0.3 to 0 eV": 0.51, "0 to 0.3 eV": 0.43, "0 to 1.5 eV": 0.57}, "shares_at_the_fermi_level_percent": {"Ni 3d": 35, "Ca 3d": 19, "Ag 4d": 4, "the rest": 42}, "states_at_the_fermi_level_per_eV_per_atom_of_its_element": {"Ca 3d": 0.25, "Ni 3d": 0.46, "Ag 4d": 0.05}}, "structure": {"cell": {"a": 5.571, "b": 5.304, "c": 7.427}, "sites": [["Ca", "4e", 0, 0.25, 0.6356], ["Ni", "4a", 0, 0, 0], ["Ag", "4c", 0.25, 0.25, 0.25]], "relaxed_in": "r²SCAN", "starting_structure": "a guess, made by putting other elements into a known structure and scaling its cell"}, "ground_state": {"method": "r²SCAN", "program": "our DFT code", "energy_above_hull_meV_per_atom": 103, "magnetic_order": "none"}, "notes_on_the_results": {"notes": ["Within 1.5 eV of the Fermi level the density of states, per eV and atom and averaged over about 0.1 eV, is highest (3.66) at −1.15 eV. It stays above half of that from −1.78 to −0.98 eV, which reaches beyond those 1.5 eV. Within 1.5 eV of the Fermi level it is lowest (0.43) at +0.05 eV.", "The rest of the states lies in shells that aren't named, such as most elements' outer s, or in no orbital, as between the atoms. At the Fermi level it is so large that the named shells are a poor description. Most metals' empty p shells aren't projected on, so their neighbours' counts and shares take in part of that weight."]}, "run_times": {"this_property": ["Our DFT code, r²SCAN single point with density of states, 2 runs (6 atoms, 9×9×9 k-mesh, 17×17×17 k-mesh for the density of states): 23 s each on 16 vCPUs (AMD EPYC).", "Of these, the runs added for the analysis of the shells (methods run: r²SCAN) used 6.1 vCPU-minutes.", "Of these, the runs added for the analysis of the Fermi level (methods run: r²SCAN) used 6.1 vCPU-minutes.", "A calculation may also rest on runs that weren't added for it."]}}